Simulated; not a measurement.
{"material": "R-3m PtCoO₂(0001) on P-31m InSiTe₃(0001)", "family": "metals on semiconductors and insulators", "design": {"substrate": "InSiTe3", "film": "PtCoO2", "fit": 1}, "method": "One abrupt interface between two stoichiometric slabs in vacuum, at 0 K, with the film strained to the substrate. Indices are on the axes of each space group's standard setting. Each crystal was relaxed beforehand in r²SCAN+rVV10 in VASP. The learned potential PET-MAD ranked its faces and endings, and with D3 chose the arrangement, and but for magnetic metals and some other magnets set the film's thinning and inner displacements and each slab's far face, which DFT holds as they are. r²SCAN+rVV10 in our DFT code (PAW, 480 eV, dipole correction) relaxed up to 6 Å on each side of the interface, and the same atoms of each slab alone, for up to three pairs of endings. The values are those of the pair with the highest work of separation less the cost of its two cuts, which is the potential's less what the bare slabs gain in DFT. Band edges are those of the unstrained bulk crystals in HSE06, plus any spin–orbit shift from r²SCAN in VASP, lined up by the atoms' potentials in each slab's middle, and followed to the interface along any field there.", "check_against_measurements": {"summary": "The barriers were compared with published measurements on 249 pairs, whatever face was measured and with a pair's two barriers related by its measured gap, and were 0.45 eV off for electrons and 0.53 for holes (root mean square), with the largest misses on wide gaps. Their differences between two substrates under one metal beat predicting none, though for electrons only narrowly without the gaps of over 5 eV, but those between two metals on one substrate didn't: they were 0.44 eV off against 0.38, though 70% of those measured at 0.2 eV or more had the right sign. The works were compared with those of 62 pairs, mostly from liquid drops on ceramics or glass and then raised by 28% (the median by which the solid metals' calculated surface energies exceed their liquids' measured surface tensions), and were 0.76 J/m² too high on average, most of all on nitrides, SiC and diamond, and their differences were worse than predicting none (1.04 against 0.54 J/m²). The dipole is unchecked. Where two metals' barriers were calculated to differ by 0.65 eV or more, the measured difference was typically a third of that, so a ranking of metals is the calculation's, and may not hold in real contacts. The 25 electron barriers that were calculated at 0.6 eV or less, with 1.5 eV or more for holes, were 0.5 eV too low on average. About a fifth of the library was added after this comparison: most of its magnets, ordered alloys and semimetals, every crystal of over 24 atoms, and those with Pr, Nd or a noble gas. Eleven electron barriers with those metals, seven of them Cr's, were then 0.77 eV off, or 0.43 without Cr on BN, which was 2.2 eV too low. Three more were stopped unfinished.", "properties": {"electron barrier": {"bar": "missed, with an error in a change of substrate of 0.63 eV, against a bar of 0.40 and 1.31 for predicting no change", "least_change_taken_as_resolved": "0.65 eV"}, "hole barrier": {"bar": "missed, with an error in a change of substrate of 0.80 eV, against a bar of 0.40 and 1.71 for predicting no change", "least_change_taken_as_resolved": "0.8 eV"}}, "failed": {"a barrier's change between two metals on one substrate": "an error of 0.44 eV, against a bar of 0.40 and 0.38 for predicting no change", "work of separation": "an error in a change of 1.04 J/m², against a bar of 0.45 and 0.54 for predicting no change"}}, "known_limit": "Against measurements of liquid metals on crystals with a gap, this method's works of separation did worse than predicting no change. They are those of ideal, clean faces, and can be many times the measured ones, above all on diamond, SiC and nitrides.", "warnings": ["Nothing tests how far the two crystals would react in time, or whether this interface could be grown. Other faces, endings or oxygen contents can give very different values."], "caution": "Some of these results are doubtful; see the notes after them.", "substrate": {"formula": "InSiTe3", "space_group": "P-31m", "lattice_lengths_A": [7.08, 7.08, 7.206], "face": "(0001)", "cells_in_the_ending": 1, "outer_planes_before_relaxing": "Te₃, Si at 0.7 Å, In₂ at 1.9 Å", "on_the_relaxed_bare_face": "each element's outermost atom lies at a depth of 0.0 Å for Te, 0.7 Å for Si and 1.9 Å for In", "hse06_gap_eV": 0.87, "r2scan_rvv10_gap_without_spin_orbit_coupling_eV": 0.67, "spin_orbit_coupling_included": true, "bare_ionisation_energy_eV": 5.44, "bare_electron_affinity_eV": 4.57}, "film": {"formula": "PtCoO2", "space_group": "R-3m", "lattice_lengths_A": [2.815, 2.815, 17.819], "face": "(0001)", "cells_in_the_ending": 1, "outer_planes_before_relaxing": "Pt, O at 2.0 Å, Co at 3.0 Å", "on_the_relaxed_bare_face": "each element's outermost atom lies at a depth of 0.0 Å for Pt, 2.1 Å for O and 3.2 Å for Co", "note": "The lattice lengths are the unstrained crystal's, and the bare levels the strained film's.", "bare_work_function_eV": 5.76}, "fit": "7 cells of PtCoO₂(0001) on 1 of InSiTe₃(0001), with [41-50] along [11-20], in 43.4 Å² and 96 atoms; the film is strained by −5.0% and −5.0% in the plane and +2.1% along its normal", "values": {"electron_barrier_eV": 0.06, "hole_barrier_eV": 0.81, "work_of_separation_J_per_m2": 2.99, "shortest_distance_across_A": 2.35, "interface_dipole_eV": 1.14}, "standard_errors": {"electron_barrier_eV": 0.2, "hole_barrier_eV": 0.2, "interface_dipole_eV": 0.2}, "definitions": {"electron_barrier_eV": "The substrate's conduction edge less the Fermi level.", "hole_barrier_eV": "The Fermi level less the substrate's valence edge.", "work_of_separation_J_per_m2": "The energy to part the interface into two relaxed slabs, with the film still strained.", "shortest_distance_across_A": "The shortest distance between an atom of the substrate and one of the film.", "interface_dipole_eV": "How far joining raises the film's levels against the substrate's, from where a common vacuum level puts them.", "standard_errors": "Rough allowances for tied endings, a field in a slab, charge in r²SCAN's bands or a semimetal's gap on the k-mesh. They aren't statistical, and leave out the method's own error."}, "search": ["the learned potential PET-MAD, with D3's dispersion, relaxed 32 placings of 2 pairs of endings, and has a work of separation of 2.57 J/m² for this one", "InSiTe₃ ends, before relaxing and in one cell of its face, in Te₃, Si at 0.7 Å, In₂ at 1.9 Å", "PtCoO₂ ends, before relaxing and in one cell of its face, in Pt, O at 2.0 Å, Co at 3.0 Å"], "other_endings": [], "bonding": "shortest distance across 2.35 Å (Pt–Si, the film's atom first); contacts within 1.17 times their covalent radii and 0.7 Å of both atoms' shortest: Pt–Si 2.3 per nm² at 2.35 Å, Pt–Te 20.7 per nm² at 2.53–3.14 Å", "structure": {"cell_A": [[7.08, 0.0, 0.0], [-3.54, 6.131, 0.0], [0.0, 0.0, 51.2]], "symbols": "Te Te Te Si In In Si Te Te Te Te Te Te Si In In Si Te Te Te Te Te Te Si In In Si Te Te Te Te Te Te Si In In Si Te Te Te O Co O Pt O Co O Pt O Co O Pt O Co O Pt O Co O Pt O Co O Pt O Co O Pt O Co O Pt O Co O Pt O Co O Pt O Co O Pt O Co O Pt O Co O Pt O Co O Pt", "substrate_atoms": 40, "positions_from_the_learned_potential_A": [[4.74, 4.05, 6.78], [1.2, 2.07, 6.79], [1.14, 6.13, 6.79], [3.54, 6.13, 7.52], [0.0, 4.09, 8.68], [3.54, 2.05, 8.68], [0.0, 0.0, 9.82], [-1.2, 2.08, 10.56], [2.34, 4.05, 10.56], [2.4, -0.0, 10.56], [-2.34, 4.05, 13.97], [1.2, 2.08, 13.97], [1.14, 6.13, 13.97], [0.0, 0.0, 14.72], [0.0, 4.09, 15.87], [3.54, 2.04, 15.87], [0.0, 0.0, 17.03], [-1.2, 2.08, 17.77], [2.34, 4.05, 17.77], [2.4, -0.0, 17.77], [-2.34, 4.05, 21.18], [1.2, 2.08, 21.18], [1.14, 6.13, 21.18], [0.0, 0.0, 21.92], [0.0, 4.09, 23.08], [3.54, 2.04, 23.08], [0.0, 0.0, 24.23], [-1.2, 2.08, 24.98], [2.34, 4.05, 24.98], [2.4, -0.0, 24.98], [4.66, 4.18, 28.24], [1.08, 1.94, 28.24], [1.29, 6.08, 28.24], [3.53, 6.12, 29.43], [-0.04, 4.07, 29.89], [3.52, 2.02, 29.78], [3.57, 6.03, 31.87], [5.68, 2.18, 32.07], [2.19, 3.87, 31.8], [2.65, 0.07, 32.0], [0.36, 3.86, 44.42], [-0.65, 5.03, 43.48], [1.88, 0.07, 42.41], [1.87, 0.06, 40.43], [1.88, 0.06, 38.43], [0.36, 3.86, 37.42], [-0.65, 5.01, 36.39], [-0.66, 5.06, 34.29], [0.87, 1.23, 44.42], [-0.14, 2.4, 43.48], [-1.16, 3.57, 42.41], [-1.16, 3.57, 40.43], [-1.16, 3.57, 38.43], [0.87, 1.23, 37.4], [-0.12, 2.41, 36.4], [-0.17, 2.43, 34.32], [5.42, 2.11, 44.42], [4.41, 3.28, 43.48], [3.4, 4.45, 42.41], [3.39, 4.44, 40.43], [3.39, 4.45, 38.43], [5.41, 2.11, 37.39], [4.39, 3.29, 36.39], [4.41, 3.27, 34.21], [-2.17, 4.74, 44.42], [-3.18, 5.91, 43.48], [6.43, 0.94, 42.41], [6.42, 0.94, 40.43], [6.43, 0.95, 38.42], [-2.18, 4.74, 37.4], [-3.18, 5.9, 36.38], [-3.24, 5.9, 34.17], [2.38, 5.61, 44.42], [4.91, 0.65, 43.48], [3.9, 1.82, 42.41], [3.9, 1.82, 40.43], [3.89, 1.82, 38.42], [2.38, 5.62, 37.4], [4.9, 0.64, 36.39], [4.92, 0.69, 34.25], [3.4, 0.36, 44.42], [2.38, 1.53, 43.48], [1.37, 2.69, 42.41], [1.37, 2.69, 40.43], [1.37, 2.69, 38.43], [3.39, 0.36, 37.39], [2.37, 1.55, 36.37], [2.37, 1.48, 34.24], [2.89, 2.99, 44.42], [1.88, 4.15, 43.48], [0.87, 5.32, 42.41], [0.86, 5.32, 40.43], [0.86, 5.33, 38.43], [2.88, 2.99, 37.4], [1.87, 4.16, 36.38], [1.88, 4.12, 34.29]], "relaxed_positions_A": [[4.74, 4.05, 6.78], [1.2, 2.07, 6.79], [1.14, 6.13, 6.79], [3.54, 6.13, 7.52], [0.0, 4.09, 8.68], [3.54, 2.05, 8.68], [0.0, 0.0, 9.82], [-1.2, 2.08, 10.56], [2.34, 4.05, 10.56], [2.4, 0.0, 10.56], [-2.34, 4.05, 13.97], [1.2, 2.08, 13.97], [1.14, 6.13, 13.97], [0.0, 0.0, 14.72], [0.0, 4.09, 15.87], [3.54, 2.04, 15.87], [0.0, 0.0, 17.03], [-1.2, 2.08, 17.77], [2.34, 4.05, 17.77], [2.4, 0.0, 17.77], [-2.34, 4.05, 21.18], [1.2, 2.08, 21.18], [1.14, 6.13, 21.18], [0.0, 0.0, 21.92], [0.0, 4.09, 23.08], [3.54, 2.04, 23.08], [0.0, 0.0, 24.23], [-1.2, 2.08, 24.98], [2.34, 4.05, 24.98], [2.4, 0.0, 24.98], [4.89, 4.11, 28.33], [1.25, 1.87, 28.34], [1.44, 5.96, 28.34], [3.7, 6.02, 29.52], [0.18, 3.97, 30.09], [3.72, 1.95, 29.84], [3.74, 6.0, 31.99], [5.86, 2.07, 32.13], [2.49, 3.7, 32.09], [2.8, -0.05, 32.09], [0.26, 3.96, 44.58], [-0.76, 5.13, 43.64], [1.77, 0.16, 42.57], [1.77, 0.16, 40.59], [1.77, 0.16, 38.58], [0.25, 3.96, 37.56], [-0.77, 5.11, 36.54], [-0.76, 5.14, 34.44], [0.76, 1.33, 44.58], [-0.25, 2.5, 43.64], [-1.26, 3.67, 42.57], [-1.27, 3.66, 40.59], [-1.28, 3.66, 38.58], [0.76, 1.33, 37.55], [-0.25, 2.51, 36.54], [-0.29, 2.51, 34.44], [5.31, 2.21, 44.58], [4.3, 3.38, 43.64], [3.29, 4.54, 42.57], [3.28, 4.54, 40.59], [3.28, 4.54, 38.58], [5.3, 2.21, 37.53], [4.3, 3.38, 36.52], [4.24, 3.39, 34.3], [-2.27, 4.83, 44.58], [-3.28, 6.0, 43.64], [6.32, 1.04, 42.57], [6.32, 1.04, 40.59], [6.32, 1.04, 38.58], [-2.29, 4.83, 37.55], [-3.3, 6.0, 36.54], [-3.31, 6.0, 34.34], [2.28, 5.71, 44.58], [4.81, 0.75, 43.64], [3.8, 1.92, 42.57], [3.79, 1.91, 40.59], [3.79, 1.91, 38.57], [2.27, 5.71, 37.55], [4.79, 0.74, 36.52], [4.83, 0.78, 34.34], [3.29, 0.45, 44.58], [2.28, 1.62, 43.64], [1.27, 2.79, 42.57], [1.26, 2.79, 40.59], [1.26, 2.79, 38.58], [3.28, 0.45, 37.53], [2.26, 1.63, 36.52], [2.27, 1.58, 34.31], [2.79, 3.08, 44.58], [1.77, 4.25, 43.64], [0.76, 5.42, 42.57], [0.76, 5.42, 40.59], [0.75, 5.42, 38.58], [2.78, 3.08, 37.54], [1.75, 4.26, 36.54], [1.76, 4.24, 34.45]], "largest_force_eV_per_A": 0.079}, "notes_on_the_results": {"warnings": ["The Fermi level has reached r²SCAN's own conduction band, whose carriers hold it back, so the barriers are less sure. The edges are read just behind the relaxed atoms."]}, "run_times": ["structure search with the learned potential PET-MAD and D3 (96 atoms): 265 s on 16 vCPUs (AMD EPYC).", "r²SCAN+rVV10 potentials and edges of a bulk crystal in our DFT code (10 atoms): 5 s on 16 vCPUs (AMD EPYC).", "HSE06 band edges of a bulk crystal in our DFT code (10 atoms): 15 s on 16 vCPUs (AMD EPYC).", "r²SCAN+rVV10 relaxation of a slab in our DFT code, 3 runs (40 to 96 atoms): 194 to 1,475 s each on 16 vCPUs (AMD EPYC, Intel Xeon).", "r²SCAN+rVV10 single point of a slab in our DFT code, 3 runs (40 to 96 atoms): 98 to 491 s each on 16 vCPUs (Intel Xeon)."]}